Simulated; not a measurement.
{"formula": "Bi2(CO3)3", "space_group": "I2_13", "property": "infrared spectrum", "method": {"name": "r²SCAN, from the harmonic vibrations at Γ and the Born charges", "program": "dft", "known_error": "In our tests of r²SCAN on 200 measured infrared and Raman lines of 41 crystals, half of the frequencies were within 1.6% and nine in ten within 7%, soft ones worst, but no intensity was compared with a measurement."}, "notes": ["By symmetry, the optical modes are 6A + 6E, seen in Raman spectra alone; and 21T, seen in both Raman and infrared spectra.", "Only a few kinds of bond are examined in naming a mode's motion, so it may also stretch others.", "The lines are at their harmonic, transverse frequencies. Stability away from Γ wasn't calculated. Intensities are areas, averaged over directions and for a mole of the formula as it's written. A relative one has the largest as 100, and is null where symmetry forbids the line. Only the main shares of the kinetic energy are given.", "The values leave out spin–orbit coupling.", "The remaining notes are on the crystal's structure and ground state.", "With spin–orbit coupling a gap in r²SCAN is usually too narrow, so it needn't be nearer the real one than the gap without."], "caution": "Some of these results are doubtful; see the notes after them.", "structure": {"cell": {"a": 9.42}, "sites": [["Bi", "8a", 0.0311, 0.0311, 0.0311], ["C", "12b", 0.3332, 0, 0.25], ["O", "12b", 0.4684, 0, 0.25], ["O", "24c", 0.0006, 0.1307, 0.2668]], "relaxed_in": "r²SCAN", "starting_structure": "a guess, made by putting other elements into another crystal's structure, and relaxing or resizing it with learned potentials"}, "values": {"infrared_active_lines": 21, "strongest_line_cm-1": 1421, "its_intensity_km_per_mol": 7193, "total_intensity_km_per_mol": 13668, "highest_polar_longitudinal_frequency_cm-1": 1526, "lines": [{"frequency_cm-1": 43, "symmetry": "T", "relative_intensity": 18, "raman_active": true, "kinetic_energy": "O 48%, Bi 46%", "motion": "stretches Bi–O"}, {"frequency_cm-1": 49, "symmetry": "T", "relative_intensity": 8, "raman_active": true, "kinetic_energy": "Bi 58%, O 37%"}, {"frequency_cm-1": 62, "symmetry": "T", "relative_intensity": 9, "raman_active": true, "kinetic_energy": "O 79%", "motion": "shifts CO₃ groups"}, {"frequency_cm-1": 69, "symmetry": "A", "relative_intensity": null, "raman_active": true, "kinetic_energy": "Bi 88%"}, {"frequency_cm-1": 104, "symmetry": "T", "relative_intensity": 2, "raman_active": true, "kinetic_energy": "O 54%, Bi 42%"}, {"frequency_cm-1": 114, "symmetry": "T", "relative_intensity": 2, "raman_active": true, "kinetic_energy": "O 70%, Bi 21%"}, {"frequency_cm-1": 115, "symmetry": "E", "relative_intensity": null, "raman_active": true, "kinetic_energy": "Bi 77%, O 23%"}, {"frequency_cm-1": 138, "symmetry": "A", "relative_intensity": null, "raman_active": true, "kinetic_energy": "O 83%", "motion": "turns CO₃ groups"}, {"frequency_cm-1": 140, "symmetry": "T", "relative_intensity": 2, "raman_active": true, "kinetic_energy": "O 56%, Bi 40%"}, {"frequency_cm-1": 162, "symmetry": "T", "relative_intensity": 1, "raman_active": true, "kinetic_energy": "O 92%", "motion": "turns CO₃ groups"}, {"frequency_cm-1": 173, "symmetry": "E", "relative_intensity": null, "raman_active": true, "kinetic_energy": "O 78%"}, {"frequency_cm-1": 173, "symmetry": "T", "relative_intensity": 0, "raman_active": true, "kinetic_energy": "O 88%", "motion": "turns CO₃ groups"}, {"frequency_cm-1": 189, "symmetry": "A", "relative_intensity": null, "raman_active": true, "kinetic_energy": "O 83%, C 17%", "motion": "shifts CO₃ groups"}, {"frequency_cm-1": 205, "symmetry": "T", "relative_intensity": 2, "raman_active": true, "kinetic_energy": "O 82%, C 17%", "motion": "shifts CO₃ groups"}, {"frequency_cm-1": 220, "symmetry": "T", "relative_intensity": 0, "raman_active": true, "kinetic_energy": "O 92%", "motion": "stretches Bi–O"}, {"frequency_cm-1": 223, "symmetry": "E", "relative_intensity": null, "raman_active": true, "kinetic_energy": "O 77%"}, {"frequency_cm-1": 276, "symmetry": "T", "relative_intensity": 0, "raman_active": true, "kinetic_energy": "O 94%", "motion": "turns CO₃ groups"}, {"frequency_cm-1": 324, "symmetry": "T", "relative_intensity": 0, "raman_active": true, "kinetic_energy": "O 88%", "motion": "shifts CO₃ groups"}, {"frequency_cm-1": 699, "symmetry": "T", "relative_intensity": 3, "raman_active": true, "kinetic_energy": "O 94%", "motion": "bends CO₃ groups"}, {"frequency_cm-1": 706, "symmetry": "E", "relative_intensity": null, "raman_active": true, "kinetic_energy": "O 94%", "motion": "bends CO₃ groups"}, {"frequency_cm-1": 714, "symmetry": "A", "relative_intensity": null, "raman_active": true, "kinetic_energy": "O 94%", "motion": "bends CO₃ groups"}, {"frequency_cm-1": 743, "symmetry": "T", "relative_intensity": 2, "raman_active": true, "kinetic_energy": "O 90%", "motion": "bends CO₃ groups"}, {"frequency_cm-1": 760, "symmetry": "T", "relative_intensity": 0, "raman_active": true, "kinetic_energy": "O 90%", "motion": "bends CO₃ groups"}, {"frequency_cm-1": 813, "symmetry": "T", "relative_intensity": 0, "raman_active": true, "kinetic_energy": "C 79%, O 21%", "motion": "bends CO₃ groups"}, {"frequency_cm-1": 820, "symmetry": "T", "relative_intensity": 0, "raman_active": true, "kinetic_energy": "C 79%, O 21%", "motion": "bends CO₃ groups"}, {"frequency_cm-1": 1098, "symmetry": "T", "relative_intensity": 2, "raman_active": true, "kinetic_energy": "O 100%", "motion": "stretches C–O symmetrically"}, {"frequency_cm-1": 1114, "symmetry": "A", "relative_intensity": null, "raman_active": true, "kinetic_energy": "O 100%", "motion": "stretches C–O symmetrically"}, {"frequency_cm-1": 1116, "symmetry": "E", "relative_intensity": null, "raman_active": true, "kinetic_energy": "O 100%", "motion": "stretches C–O symmetrically"}, {"frequency_cm-1": 1421, "symmetry": "T", "relative_intensity": 100, "raman_active": true, "kinetic_energy": "C 76%, O 24%", "motion": "stretches C–O antisymmetrically"}, {"frequency_cm-1": 1447, "symmetry": "T", "relative_intensity": 25, "raman_active": true, "kinetic_energy": "C 72%, O 28%", "motion": "stretches C–O antisymmetrically"}, {"frequency_cm-1": 1481, "symmetry": "E", "relative_intensity": null, "raman_active": true, "kinetic_energy": "C 71%, O 28%", "motion": "stretches C–O antisymmetrically"}, {"frequency_cm-1": 1496, "symmetry": "A", "relative_intensity": null, "raman_active": true, "kinetic_energy": "C 72%, O 28%", "motion": "stretches C–O antisymmetrically"}, {"frequency_cm-1": 1499, "symmetry": "T", "relative_intensity": 10, "raman_active": true, "kinetic_energy": "C 71%, O 28%", "motion": "stretches C–O antisymmetrically"}]}, "ground_state": {"method": "r²SCAN", "program": "dft", "energy_above_hull_meV_per_atom": 0, "magnetic_order": "none"}, "notes_on_the_results": {"notes": ["The Born charges, as means over directions and each element's atoms, are 5.02 for Bi, 2.17 for C and −1.84 for O. A line's dipole needn't follow from the mean Born charges, since their principal values run from 0.31 to 4.14 for C and from −3.31 to −0.35 for O. A flat surface's strongest phonon polariton, at which the permittivity is −1, lies at 1514 cm⁻¹, and most of its motion is that of lines of higher frequency than the one at 1421 cm⁻¹.", "The polar mode at 43 cm⁻¹ is so soft that a small error in the forces would move it far.", "The remaining notes are on the crystal's structure and ground state.", "Without spin–orbit coupling, a wide gap in r²SCAN of an oxide of Bi is typically within about 10% of the measured edge of absorption."]}, "run_times": {"this_property": ["r²SCAN DFPT Γ-point phonons, permittivity and Born charges with their ground state (28 atoms, 3×3×3 k-mesh, further k-points of its own for the field's response): 66 s on 16 vCPUs (AMD EPYC)."]}}